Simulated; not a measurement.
{"formula": "Zr5Mn4Pt", "space_group": "P4/mmm", "property": "Bader charges", "method": {"name": "r²SCAN, with Bader's analysis of the density", "program": "our DFT code", "known_error": "In our tests on over 100 crystals, our DFT code's and VASP's mean charges of an element differed by 0.01 e in the median, and by about 0.3 e at most, in perchlorates, where our DFT code's match a calculation with all the electrons."}, "notes": ["Sites are numbered by element in the order of the structure's list, and are given only where an element's atoms differ by 0.05 e or more.", "A Bader charge is not an oxidation state: in a salt it's usually smaller, and in an alloy it also counts how the atoms share the space.", "Our own script averages the atoms' charges, and gives any maximum of the density on a bond between two like atoms of a non-metal or metalloid to those atoms.", "Electrons between the atoms, as in an electride, count as an atom's unless the density has a maximum there.", "The values leave out spin–orbit coupling.", "The remaining notes are on the crystal's structure and ground state.", "r²SCAN can give a metal moments that are too large, or that the real one lacks, and can choose the wrong order.", "r²SCAN's large moments on Mn made several metals' volumes over 5% too large in our tests."], "structure": {"cell": {"a": 3.274, "c": 17.543}, "sites": [["Zr", "1a", 0, 0, 0], ["Zr", "2g", 0, 0, 0.2014], ["Zr", "2g", 0, 0, 0.4022], ["Mn", "2h", 0.5, 0.5, 0.0996], ["Mn", "2h", 0.5, 0.5, 0.3038], ["Pt", "1d", 0.5, 0.5, 0.5]], "relaxed_in": "r²SCAN", "starting_structure": "a guess, made by putting other elements into a known structure and scaling its cell"}, "values": {"mean_charges_e": {"Zr": 1.07, "Mn": -0.9, "Pt": -1.78}, "charges_of_unlike_sites_e": {"Zr1": 0.92, "Zr2": 0.94, "Zr3": 1.28, "Mn1": -0.94, "Mn2": -0.85}, "mean_basin_volumes_Å3": {"Zr": 16.6, "Mn": 20.2, "Pt": 24.2}}, "ground_state": {"method": "r²SCAN", "program": "our DFT code", "energy_above_hull_meV_per_atom": 138, "magnetic_order": "antiferromagnetic"}, "run_times": {"this_property": ["Our DFT code, r²SCAN single point with Bader charges (20 atoms, 242 k-points, spin-polarised): 51 s on 16 vCPUs (AMD EPYC)."]}}